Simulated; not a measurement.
{"series": "Paramagnetic pairs with As on a site of Ga in zinc-blende GaAs, at the charge +1", "what_changes": "its partner (a small v is a vacancy)", "about": "These values are gathered from the members' own records, and the series may have further members that aren't given here. A pair of members is compared in the methods that have both. The methods disagree on it if two put it in opposite orders, each by more than any stated margin, and it's otherwise too close to tell if one is within that margin. Signs are counted likewise. A percentage is null where the mean size is within the margin. Agreement between methods doesn't show that they're right.", "quantities": [{"quantity": "the principal hyperfine coupling of ⁷⁵As, for the shell and along the axis where it's largest in HSE06, in MHz", "methods_and_checks": ["These are calculated by DFT in VASP, in HSE06, a dielectric-dependent PBE0, r²SCAN and PBEsol, all at HSE06's static structure, with no spin–orbit coupling. Even in the hybrids, a small isotropic part can be off by tens of per cent or more for that reason, as each record's tests on radicals show. Each cell has one k-point. For the same spin density a coupling goes as 1/S. Against measured couplings, HSE06's median error in size was 7% for nuclei other than transition-metal guests' own, which passed our check, and 39% for those, which missed it: d³ and d⁵ ions were too small, and the d⁷ and d⁸ ions of Co, Ni and Cu too large."], "members": [{"member": "B_Ga, S = 1/2", "HSE06": 2486.0, "DD-PBE0": 2277.0, "r²SCAN": 2386.0, "PBEsol": 2081.0}, {"member": "Ga_As, S = 1/2", "note": "its one k-point may be rough; its spin is spread widely. In PBEsol this coupling differs between the one k-point and a mesh by 17% of the larger.", "HSE06": 99.9, "DD-PBE0": 86.6, "r²SCAN": 105.0, "PBEsol": 80.8}], "agreement": {"margin": 1.0, "all methods": {"on_each_member's_sign": {"agree": 2, "disagree": 0}, "on_each_pair's_order": {"agree": 1, "disagree": 0}}, "DD-PBE0 against HSE06": {"on_each_member's_sign": {"agree": 2, "disagree": 0}, "on_each_pair's_order": {"agree": 1, "disagree": 0}, "mean_difference": -111.0, "mean_absolute_difference_as_percent_of_the_mean_size": 8.6, "mean_absolute_difference_in_changes_between_members_as_percent_of_their_mean_size": 8.2}, "r²SCAN against HSE06": {"on_each_member's_sign": {"agree": 2, "disagree": 0}, "on_each_pair's_order": {"agree": 1, "disagree": 0}, "mean_difference": -47.5, "mean_absolute_difference_as_percent_of_the_mean_size": 4.1, "mean_absolute_difference_in_changes_between_members_as_percent_of_their_mean_size": 4.4}, "PBEsol against HSE06": {"on_each_member's_sign": {"agree": 2, "disagree": 0}, "on_each_pair's_order": {"agree": 1, "disagree": 0}, "mean_difference": -212.0, "mean_absolute_difference_as_percent_of_the_mean_size": 16.4, "mean_absolute_difference_in_changes_between_members_as_percent_of_their_mean_size": 16.2}}}, {"quantity": "the principal hyperfine coupling of ⁶⁹Ga, for the shell and along the axis where it's largest in HSE06, in MHz", "methods_and_checks": ["These are calculated by DFT in VASP, in HSE06, a dielectric-dependent PBE0, r²SCAN and PBEsol, all at HSE06's static structure, with no spin–orbit coupling. Even in the hybrids, a small isotropic part can be off by tens of per cent or more for that reason, as each record's tests on radicals show. Each cell has one k-point. For the same spin density a coupling goes as 1/S. Against measured couplings, HSE06's median error in size was 7% for nuclei other than transition-metal guests' own, which passed our check, and 39% for those, which missed it: d³ and d⁵ ions were too small, and the d⁷ and d⁸ ions of Co, Ni and Cu too large."], "members": [{"member": "B_Ga, S = 1/2", "note": "In PBEsol this coupling differs between the one k-point and a mesh by 21% of the larger.", "HSE06": 119.0, "DD-PBE0": 122.0, "r²SCAN": 125.0, "PBEsol": 128.0}, {"member": "Ga_As, S = 1/2", "note": "its one k-point may be rough; its spin is spread widely. In PBEsol this coupling differs between the one k-point and a mesh by 13% of the larger.", "HSE06": 287.0, "DD-PBE0": 240.0, "r²SCAN": 242.0, "PBEsol": 213.0}], "agreement": {"margin": 1.0, "all methods": {"on_each_member's_sign": {"agree": 2, "disagree": 0}, "on_each_pair's_order": {"agree": 1, "disagree": 0}}, "DD-PBE0 against HSE06": {"on_each_member's_sign": {"agree": 2, "disagree": 0}, "on_each_pair's_order": {"agree": 1, "disagree": 0}, "mean_difference": -22.0, "mean_absolute_difference_as_percent_of_the_mean_size": 12.3, "mean_absolute_difference_in_changes_between_members_as_percent_of_their_mean_size": 29.8}, "r²SCAN against HSE06": {"on_each_member's_sign": {"agree": 2, "disagree": 0}, "on_each_pair's_order": {"agree": 1, "disagree": 0}, "mean_difference": -19.5, "mean_absolute_difference_as_percent_of_the_mean_size": 12.6, "mean_absolute_difference_in_changes_between_members_as_percent_of_their_mean_size": 30.4}, "PBEsol against HSE06": {"on_each_member's_sign": {"agree": 2, "disagree": 0}, "on_each_pair's_order": {"agree": 1, "disagree": 0}, "mean_difference": -32.5, "mean_absolute_difference_as_percent_of_the_mean_size": 20.4, "mean_absolute_difference_in_changes_between_members_as_percent_of_their_mean_size": 49.4}}}]}